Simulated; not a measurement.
{"title": "Diffusion of Ir through TiC, as an interstitial", "series": ["Guests in TiC, between the sites", "Ir in conducting carbides, between the sites"], "method": "Plane-wave PAW DFT in our DFT code, in a neutral periodic cell of the ideal crystal, of fixed size, at 0 K, with no zero-point energy or spin–orbit coupling. The learned potential PET-OMat-S 1.0 proposed starting structures, and gives none of the values. r²SCAN relaxed them with quicker settings: a 2×2×2 k-mesh, a smearing of 0.2 eV, coarser grids, larger cores for a host's late metals, and plane waves that fade out around 390 eV. r²SCAN's energies are single points at those structures, on a 6×6×6 mesh (interpolated from a coarser one) with that cutoff at 570 eV and a search for lower electronic and magnetic states, and are extrapolated from a smearing of 0.1 eV to none. PBEsol, RPBE and optB86b-vdW gave single points on the coarse mesh, with spin only where r²SCAN has moments and with those structures stretched to each one's own lattice, and take r²SCAN's correction for the mesh.", "search": "The potential found 12 forms and tried 69 paths between them. r²SCAN then made 20 relaxations, screened the saddles that could matter by single points, and made 13 climbing-image elastic bands, from bent starts. No saddle's vibrations were calculated. The search lets the guest push out a host atom that stays near, but adds no other defect to the ideal crystal. This is diffusion through the perfect lattice, while in a real film grain boundaries are often much faster.", "definitions": "The migration barrier is the highest saddle of the lowest path found on which the guest can travel without end, over the defect's lowest form. The highest saddle over the guest's own element is the solution energy plus the barrier. The guest comes from face-centred cubic Ir. The host's formation energy takes its carbon from diamond. A relaxation volume is by how much the defect would swell a free crystal, and directions are on the conventional cell's three axes.", "known_errors": "Interstitials' barriers in compounds haven't been checked against measurements. In tests, a final mesh 1.6 times as dense moved 9 barriers by 0.01 eV on average (0.4% of their size, and 0.03 eV at most), and 21 vacancies' formation energies by 0.03 eV on average (1.4% of their size, and 0.13 eV at most). Cells of twice the size moved 14 barriers by 0.09 eV on average (3.0% of their size, and 0.39 eV at most), and 12 vacancies' formation energies by 0.07 eV on average (2.3% of their size, and 0.29 eV at most). VASP in our DFT code's place moved 7 barriers by 0.01 eV on average (0.3% of their size, and 0.02 eV at most), and 4 vacancies' formation energies by 0.01 eV on average (0.3% of their size, and 0.02 eV at most). The search can miss a lower path or form. Of 53 routes that a test searched again, twice as hard and with other potentials, 4 ended with a saddle or a resting form over 0.1 eV lower, and 2 with one that much higher, by up to 23% of the barrier. ", "host": {"name": "TiC", "structure": "rock salt", "space_group": "Fm-3m (225)", "r²SCAN lattice constants, Å": [4.328, 4.328, 4.328], "r²SCAN bulk modulus, GPa": 263, "supercell": "128 sites, at least 12.24 Å from their images", "formation energy, eV per atom": {"r²SCAN": -1.04, "PBEsol": -0.93, "RPBE": -0.88, "optB86b-vdW": -0.97}, "r²SCAN mean Bader charges, e": {"Ti": 1.79, "C": -1.79}, "r²SCAN chemical potentials, in eV from the pure elements'": {"Ti-rich (where C vacancies cost nothing)": {"Ti": -1.29, "C": -0.8}, "C-rich": {"Ti": -2.09, "C": 0.0}}}, "values": {"migration barrier, eV": {"r²SCAN": 1.58, "PBEsol": 1.66, "RPBE": 1.51, "optB86b-vdW": 1.51}, "solution energy, eV": {"r²SCAN": 7.81, "PBEsol": 7.66, "RPBE": 7.3, "optB86b-vdW": 7.74}, "highest saddle over the guest's own element, eV": {"r²SCAN": 9.39, "PBEsol": 9.32, "RPBE": 8.82, "optB86b-vdW": 9.25}, "directions": "That barrier is for travel in all three dimensions.", "agreement": "r²SCAN, PBEsol, RPBE and optB86b-vdW put the migration barrier from 1.51 to 1.66 eV, a spread of 9% of r²SCAN's value."}, "rates": {"about": "Each is log₁₀ of a rate in s⁻¹, as ν exp(−E/kT) with that functional's energy. ν is 3.9 THz, the frequency in a sine-shaped well of the limiting hop's r²SCAN height, length and mass. That leaves out the entropy and the number of equivalent hops, which can add two or more decades, and an error of 0.1 eV is 0.75 decades at 400 °C.", "one interstitial's passages over the highest saddle": {"100 °C": {"r²SCAN": -8.7, "PBEsol": -9.8, "RPBE": -7.8, "optB86b-vdW": -7.8}, "400 °C": {"r²SCAN": 0.8, "PBEsol": 0.2, "RPBE": 1.3, "optB86b-vdW": 1.3}, "800 °C": {"r²SCAN": 5.2, "PBEsol": 4.8, "RPBE": 5.5, "optB86b-vdW": 5.5}}}, "the lowest form, in r²SCAN": {"form": "The guest is on a site of C, 0.63 Å from its centre. An atom of C (2.0 Å from the guest) lies off the sites, 1.52 Å from an atom of C.", "guest's nearest atoms' distances, Å": {"C": [2.03, 2.43, 2.58, 2.58], "Ti": [2.28, 2.28, 2.36]}, "guest's Bader charge, e": -0.66, "guest's Bader volume, Å³": 17.0, "guest's moment, μB": 0.0, "relaxation volume, Å³": 22.3, "atoms around the guest (x y z from it, Å)": "C 1.25 1.25 1.02; Ti -2.16 0.49 -0.54; Ti 0.50 -2.16 -0.54; Ti 0.21 0.21 2.34; C -1.69 -1.69 -0.42; C -1.83 0.36 1.79; C 0.36 -1.83 1.79; Ti 0.35 0.35 -2.64; Ti 0.35 2.63 -0.49; Ti 2.63 0.35 -0.49; C 0.46 2.33 1.74; C 2.33 0.46 1.74; Ti -1.80 -1.80 1.75; C -1.85 2.55 -0.42; C 2.55 -1.85 -0.42; C -1.86 0.38 -2.60; C 0.38 -1.86 -2.60"}, "the highest saddle, in r²SCAN": {"on a hop in which": "an atom of C moves 1.84 Å and the guest moves 1.59 Å", "guest's nearest atoms' distances, Å": {"C": [1.85, 2.33, 2.33, 2.33], "Ti": [2.27, 2.27, 2.27]}, "guest's Bader charge, e": -0.19, "guest's Bader volume, Å³": 15.0, "guest's moment, μB": 0.0, "relaxation volume, Å³": 24.3, "atoms around the guest (x y z from it, Å)": "C -1.07 -1.07 -1.07; Ti 2.08 -0.64 -0.64; Ti -0.64 2.08 -0.64; Ti -0.64 -0.64 2.08; C 1.61 1.61 -0.51; C 1.61 -0.51 1.61; C -0.51 1.61 1.61; Ti 1.66 1.66 1.66; Ti -2.85 -0.42 -0.42; Ti -0.42 -2.85 -0.42; Ti -0.42 -0.42 -2.85; C 1.72 -2.69 -0.50; C 1.72 -0.50 -2.69; C -0.50 1.72 -2.69; C -2.69 1.72 -0.50; C -0.50 -2.69 1.72; C -2.69 -0.50 1.72"}, "path": {"about": "Energies here are r²SCAN's with the quicker settings, over form A, which is the lowest with the final ones. These hops can be repeated without end, and each round advances the guest by 1.53 Å along [0 1 -1] on average.", "forms": {"A": {"energy, eV": 0.0, "form": "The guest is on a site of C, 0.63 Å from its centre. An atom of C (2.0 Å from the guest) lies off the sites, 1.52 Å from an atom of C."}, "B": {"energy, eV": -0.05, "form": "The guest is on a site of C, 0.59 Å from its centre. An atom of C (2.1 Å from the guest) lies off the sites, 1.51 Å from an atom of C."}, "C": {"energy, eV": 1.22, "form": "The guest lies off the sites, 1.12 Å from the nearest. Empty or shared site: Ti (1.1 Å from the guest). An atom of Ti (2.1 Å from the guest) lies off the sites, 1.95 Å from an atom of C."}}, "hops": [{"from": "B", "to": "A", "in which": "the guest moves 0.98 Å", "top, eV": 0.2}, {"from": "A", "to": "C", "in which": "an atom of C moves 1.84 Å and the guest moves 1.59 Å", "top, eV": 1.69}, {"from": "C", "to": "A", "in which": "an atom of C moves 1.84 Å and the guest moves 1.59 Å", "top, eV": 1.69}, {"from": "A", "to": "A", "in which": "an atom of C moves 2.35 Å", "top, eV": 0.77}, {"from": "A", "to": "B", "in which": "the guest moves 0.98 Å", "top, eV": 0.2}]}, "run_times": ["r²SCAN relaxation of the perfect supercell, in our DFT code (128 atoms): 61 s on 16 vCPUs (AMD EPYC).", "r²SCAN single points at the full cutoff, on the fine mesh with a search for lower electronic states, and on the coarse mesh, in our DFT code (128 atoms): 1,262 s on 32 vCPUs (Intel Xeon).", "single points in PBEsol, RPBE, optB86b-vdW, in our DFT code (128 atoms): 660 s on 8 vCPUs (Intel Xeon).", "relaxations of a reference crystal or molecule in each functional, in our DFT code, 8 runs (1 to 8 atoms): 8 to 30 s each on 8 vCPUs (AMD EPYC).", "a search for forms and paths with the learned potential PET-OMat-S 1.0, which only proposes structures (129 atoms): 1,516 s on 8 vCPUs (AMD EPYC).", "a stretch of the search for the lowest path, which is many r²SCAN relaxations and elastic bands, in our DFT code (129 atoms): 296 s on one H100.", "r²SCAN single points at the full cutoff, on the fine mesh with a search for lower electronic states, and on the coarse mesh, in our DFT code, 5 runs (129 atoms): 34 to 40 s each on one H100.", "single points in PBEsol, RPBE, optB86b-vdW, in our DFT code (129 atoms): 28 s on one H100."]}